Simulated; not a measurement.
{"material": "P3₁21 Te(10-10) on P2₁/m PbTi₃O₇(100)", "family": "junctions of semiconductors and insulators", "design": {"substrate": "PbTi3O7", "film": "Te", "fit": 1}, "method": "One abrupt interface between two stoichiometric slabs in vacuum, at 0 K, with the film strained to the substrate. Indices are on the axes of each space group's standard setting. Each crystal was relaxed beforehand in r²SCAN+rVV10 in VASP. The learned potential PET-MAD ranked its faces and endings, and with D3 chose the arrangement, and but for magnetic metals and some other magnets set the film's thinning and inner displacements and each slab's far face, which DFT holds as they are. r²SCAN+rVV10 in our DFT code (PAW, 480 eV, dipole correction) relaxed up to 6 Å on each side of the interface, and the same atoms of each slab alone, for up to three pairs of endings. The values are those of the pair with the highest work of separation less the cost of its two cuts, which is the potential's less what the bare slabs gain in DFT. Band edges are those of the unstrained bulk crystals in HSE06, plus any spin–orbit shift from r²SCAN in VASP, lined up by the atoms' potentials in each slab's middle, and followed to the interface along any field there.", "check_against_measurements": {"summary": "The valence offsets were compared with published measurements on 103 pairs, whatever face was measured, and the conduction offsets on 40, many of them derived from measured gaps. They were 0.91 and 0.93 eV off (root mean square). Half of the valence offsets were within 0.38 eV, but 19 missed by over 1 eV, and the worst by 3.9 eV. Sorted afterwards, those with a face that is said to be made neutral by a partly filled plane, or with a warning of a field, did no better than predicting no change, and those with a gap of over 6 eV were about 1.2 eV off. The work and the dipole are unchecked. About a fifth of the library was added after this comparison: most of its magnets, ordered alloys and semimetals, every crystal of over 24 atoms, and those with Pr, Nd or a noble gas.", "properties": {"valence offset": {"bar": "missed, with a mean error in a change of 0.92 eV, against a bar of 0.35 and 1.76 for predicting no change", "least_change_taken_as_resolved": "0.95 eV"}, "conduction offset": {"bar": "missed, with a mean error in a change of 0.70 eV, against a bar of 0.35 and 1.42 for predicting no change", "least_change_taken_as_resolved": "0.95 eV"}}}, "warnings": ["Nothing tests how far the two crystals would react in time, or whether this interface could be grown. Other faces, endings or oxygen contents can give very different values."], "caution": "Some of these results are doubtful; see the notes after them.", "substrate": {"formula": "PbTi3O7", "space_group": "P2_1/m", "lattice_lengths_A": [6.585, 3.808, 10.722], "face": "(100)", "cells_in_the_ending": 1, "outer_planes_before_relaxing": "PbO, O at 1.0 Å, TiO₂ at 1.6 Å, Ti at 2.0 Å (the cut goes through a plane of Pb₂O, and leaves it partly filled, with PbO)", "on_the_relaxed_bare_face": "each element's outermost atom lies at a depth of 0.0 Å for Pb, 0.3 Å for O and 1.8 Å for Ti", "hse06_gap_eV": 3.29, "r2scan_rvv10_gap_without_spin_orbit_coupling_eV": 2.32, "spin_orbit_coupling_included": true, "bare_ionisation_energy_eV": 5.73, "bare_electron_affinity_eV": 2.44}, "film": {"formula": "Te", "space_group": "P3_121", "lattice_lengths_A": [4.467, 4.467, 5.95], "face": "(10-10)", "cells_in_the_ending": 1, "outer_planes_before_relaxing": "Te, Te at 1.0 Å, Te at 2.1 Å", "note": "The lattice lengths are the unstrained crystal's, and the bare levels the strained film's.", "hse06_gap_eV": 0.41, "r2scan_rvv10_gap_without_spin_orbit_coupling_eV": 0.34, "spin_orbit_coupling_included": true, "bare_ionisation_energy_eV": 4.74, "bare_electron_affinity_eV": 4.33}, "fit": "3 cells of Te(10-10) on 2 of PbTi₃O₇(100), with [1-21-3] along [010], in 81.7 Å² and 186 atoms; the film is strained by +4.3% and −1.9% in the plane and −2.5% along its normal", "values": {"valence_offset_eV": 1.1, "conduction_offset_eV": -1.77, "work_of_separation_J_per_m2": 0.29, "shortest_distance_across_A": 2.8, "interface_dipole_eV": 0.11, "alignment": "straddling (type I), with the lower conduction edge in Te and the higher valence edge in Te"}, "standard_errors": {}, "definitions": {"valence_offset_eV": "The film's valence edge less the substrate's.", "conduction_offset_eV": "The film's conduction edge less the substrate's.", "work_of_separation_J_per_m2": "The energy to part the interface into two relaxed slabs, with the film still strained.", "shortest_distance_across_A": "The shortest distance between an atom of the substrate and one of the film.", "interface_dipole_eV": "How far joining raises the film's levels against the substrate's, from where a common vacuum level puts them."}, "search": ["the learned potential PET-MAD, with D3's dispersion, relaxed 32 placings, and has a work of separation of 0.31 J/m² for this one", "PbTi₃O₇ ends, before relaxing and in one cell of its face, in PbO, O at 1.0 Å, TiO₂ at 1.6 Å, Ti at 2.0 Å (the cut goes through a plane of Pb₂O, and leaves it partly filled, with PbO)", "Te ends, before relaxing and in one cell of its face, in Te, Te at 1.0 Å, Te at 2.1 Å", "Te is chiral, and the search may have laid it in either hand"], "other_endings": [], "bonding": "shortest distance across 2.80 Å (Te–O, the film's atom first); contacts within 1.17 times their covalent radii and 0.7 Å of both atoms' shortest: Te–Pb 1.2 per nm² at 3.20 Å", "structure": {"cell_A": [[7.616, 0.0, 0.0], [0.0, 10.722, 0.0], [0.0, 0.0, 56.0]], "symbols": "Pb O O O Ti O Ti O O Ti O O Ti O O Ti O Ti O O O Pb Pb O O O Ti O Ti O O Ti O O Ti O O Ti O Ti O O O Pb Pb O O O Ti O Ti O O Ti O O Ti O O Ti O Ti O O O Pb Pb O O O Ti O Ti O O Ti O O Ti O O Ti O Ti O O O Pb Pb O O O Ti O Ti O O Ti O O Ti O O Ti O Ti O O O Pb Pb O O O Ti O Ti O O Ti O O Ti O O Ti O Ti O O O Pb Te Te Te Te Te Te Te Te Te Te Te Te Te Te Te Te Te Te Te Te Te Te Te Te Te Te Te Te Te Te Te Te Te Te Te Te Te Te Te Te Te Te Te Te Te Te Te Te Te Te Te Te Te Te", "substrate_atoms": 132, "positions_from_the_learned_potential_A": [[2.68, 4.62, 6.82], [1.06, 6.36, 7.16], [0.9, 3.63, 7.82], [2.85, 0.63, 8.38], [2.87, 9.65, 8.62], [0.97, 9.14, 8.25], [0.98, 7.16, 8.71], [2.88, 7.55, 9.07], [0.95, 5.49, 9.7], [0.92, 3.53, 9.64], [2.83, 3.2, 9.79], [0.94, 1.58, 10.14], [2.84, 1.29, 10.28], [2.86, 9.93, 10.46], [0.96, 7.81, 11.01], [2.87, 8.14, 11.32], [2.86, 6.2, 11.66], [0.96, 5.78, 11.64], [0.94, 3.97, 11.67], [2.85, 1.45, 12.14], [2.86, 8.66, 13.0], [0.95, 0.26, 13.24], [2.86, 3.49, 13.33], [0.95, 5.81, 13.58], [0.95, 2.31, 14.37], [2.86, 10.49, 14.91], [2.86, 8.67, 14.94], [0.95, 8.26, 14.96], [0.95, 6.25, 15.29], [2.86, 6.67, 15.61], [0.95, 4.53, 16.11], [0.95, 2.54, 16.21], [2.86, 2.22, 16.38], [0.95, 0.59, 16.72], [2.86, 0.27, 16.88], [2.86, 9.01, 16.98], [0.95, 6.86, 17.48], [2.86, 7.28, 17.8], [2.86, 5.27, 18.13], [0.95, 4.86, 18.15], [0.95, 3.04, 18.18], [2.86, 0.5, 18.72], [2.86, 7.72, 19.52], [0.95, 10.04, 19.76], [2.86, 2.55, 19.85], [0.95, 4.88, 20.09], [0.96, 1.39, 20.91], [2.9, 9.57, 21.41], [2.86, 7.78, 21.46], [0.95, 7.35, 21.45], [0.95, 5.41, 21.77], [2.86, 5.73, 22.08], [0.95, 3.61, 22.61], [0.98, 1.53, 22.77], [2.87, 1.26, 22.95], [0.97, 10.35, 23.15], [2.86, 10.03, 23.48], [2.88, 8.06, 23.41], [0.94, 5.96, 23.95], [2.82, 6.36, 24.36], [2.83, 4.38, 24.83], [0.95, 3.88, 24.46], [0.95, 2.17, 24.69], [2.71, 10.01, 25.25], [2.69, 7.08, 25.93], [1.09, 8.9, 26.37], [6.48, 4.62, 6.82], [4.87, 6.36, 7.16], [4.71, 3.63, 7.82], [6.66, 0.63, 8.38], [6.68, 9.65, 8.62], [4.77, 9.14, 8.25], [4.79, 7.16, 8.71], [6.69, 7.55, 9.07], [4.76, 5.49, 9.7], [4.73, 3.53, 9.64], [6.64, 3.2, 9.79], [4.74, 1.58, 10.14], [6.65, 1.29, 10.28], [6.67, 9.93, 10.46], [4.77, 7.81, 11.01], [6.67, 8.14, 11.32], [6.67, 6.2, 11.66], [4.77, 5.78, 11.64], [4.75, 3.97, 11.67], [6.65, 1.45, 12.14], [6.66, 8.66, 13.0], [4.76, 0.26, 13.24], [6.66, 3.49, 13.33], [4.76, 5.81, 13.58], [4.76, 2.31, 14.37], [6.66, 10.49, 14.91], [6.66, 8.67, 14.94], [4.76, 8.26, 14.96], [4.76, 6.25, 15.29], [6.66, 6.67, 15.61], [4.76, 4.53, 16.11], [4.76, 2.54, 16.21], [6.66, 2.22, 16.38], [4.76, 0.59, 16.72], [6.66, 0.27, 16.88], [6.66, 9.01, 16.98], [4.76, 6.86, 17.48], [6.66, 7.28, 17.8], [6.66, 5.27, 18.13], [4.76, 4.86, 18.15], [4.76, 3.04, 18.18], [6.66, 0.5, 18.72], [6.66, 7.72, 19.52], [4.76, 10.04, 19.76], [6.66, 2.55, 19.85], [4.76, 4.88, 20.09], [4.77, 1.36, 20.97], [6.64, 9.57, 21.41], [6.66, 7.77, 21.46], [4.76, 7.33, 21.44], [4.75, 5.39, 21.77], [6.66, 5.73, 22.08], [4.76, 3.61, 22.65], [4.78, 1.52, 22.83], [6.68, 1.26, 22.95], [4.78, 10.35, 23.4], [6.73, 10.03, 23.44], [6.62, 8.05, 23.4], [4.75, 5.99, 24.05], [6.67, 6.35, 24.37], [6.67, 4.38, 24.84], [4.75, 3.89, 24.5], [4.76, 2.19, 24.74], [6.89, 9.95, 25.23], [6.72, 7.11, 25.92], [4.96, 8.83, 25.93], [6.79, 6.44, 49.18], [7.52, 3.89, 48.32], [2.57, 4.09, 47.25], [5.57, 4.65, 45.37], [1.2, 5.63, 44.4], [1.35, 2.26, 43.41], [6.85, 6.43, 41.62], [7.55, 3.84, 40.63], [2.62, 4.05, 39.64], [5.59, 4.64, 37.85], [1.2, 5.63, 36.86], [1.35, 2.26, 35.86], [6.85, 6.43, 34.08], [7.55, 3.84, 33.09], [2.61, 4.04, 32.09], [5.63, 4.68, 30.09], [1.31, 5.54, 29.04], [1.27, 2.01, 28.11], [1.71, 10.02, 49.18], [2.44, 7.47, 48.32], [5.11, 7.66, 47.25], [0.49, 8.23, 45.37], [3.74, 9.2, 44.4], [3.89, 5.84, 43.41], [1.78, 10.01, 41.62], [2.47, 7.42, 40.63], [5.16, 7.62, 39.64], [0.51, 8.22, 37.85], [3.74, 9.2, 36.86], [3.89, 5.84, 35.86], [1.78, 10.01, 34.08], [2.47, 7.42, 33.09], [5.14, 7.6, 32.13], [0.56, 7.98, 30.34], [3.57, 9.18, 29.4], [3.96, 5.76, 28.11], [4.25, 2.87, 49.18], [4.98, 0.32, 48.32], [0.03, 0.51, 47.25], [3.03, 1.08, 45.37], [6.28, 2.06, 44.4], [6.43, 9.41, 43.41], [4.32, 2.86, 41.62], [5.01, 0.27, 40.63], [0.08, 0.48, 39.64], [3.05, 1.07, 37.85], [6.28, 2.06, 36.86], [6.43, 9.41, 35.86], [4.32, 2.86, 34.08], [5.01, 0.27, 33.09], [0.08, 0.45, 32.12], [2.96, 1.12, 30.21], [6.28, 2.07, 29.14], [6.33, 9.51, 28.77]], "relaxed_positions_A": [[2.68, 4.62, 6.82], [1.06, 6.36, 7.16], [0.9, 3.63, 7.82], [2.85, 0.63, 8.38], [2.87, 9.65, 8.62], [0.97, 9.14, 8.25], [0.98, 7.16, 8.71], [2.88, 7.55, 9.07], [0.95, 5.49, 9.7], [0.92, 3.53, 9.64], [2.83, 3.2, 9.79], [0.94, 1.58, 10.14], [2.84, 1.29, 10.28], [2.86, 9.93, 10.46], [0.96, 7.81, 11.01], [2.87, 8.14, 11.32], [2.86, 6.2, 11.66], [0.96, 5.78, 11.64], [0.94, 3.97, 11.67], [2.85, 1.45, 12.14], [2.86, 8.66, 13.0], [0.95, 0.26, 13.24], [2.86, 3.49, 13.33], [0.95, 5.81, 13.58], [0.95, 2.31, 14.37], [2.86, 10.49, 14.91], [2.86, 8.67, 14.94], [0.95, 8.26, 14.96], [0.95, 6.25, 15.29], [2.86, 6.67, 15.61], [0.95, 4.53, 16.11], [0.95, 2.54, 16.21], [2.86, 2.22, 16.38], [0.95, 0.59, 16.72], [2.86, 0.27, 16.88], [2.86, 9.01, 16.98], [0.95, 6.86, 17.48], [2.86, 7.28, 17.8], [2.86, 5.27, 18.13], [0.95, 4.86, 18.15], [0.95, 3.04, 18.18], [2.86, 0.5, 18.72], [2.86, 7.72, 19.52], [0.95, 10.04, 19.76], [2.86, 2.55, 19.85], [0.95, 4.88, 20.09], [0.96, 1.39, 20.92], [2.91, 9.56, 21.42], [2.86, 7.76, 21.46], [0.95, 7.33, 21.46], [0.95, 5.39, 21.78], [2.86, 5.71, 22.1], [0.96, 3.59, 22.62], [0.98, 1.52, 22.78], [2.88, 1.24, 22.95], [0.98, 10.34, 23.15], [2.86, 10.01, 23.48], [2.88, 8.04, 23.42], [0.94, 5.94, 23.95], [2.82, 6.35, 24.37], [2.84, 4.38, 24.83], [0.95, 3.86, 24.46], [0.96, 2.16, 24.71], [2.7, 9.98, 25.25], [2.66, 7.08, 25.94], [1.11, 8.91, 26.4], [6.48, 4.62, 6.82], [4.87, 6.36, 7.16], [4.71, 3.63, 7.82], [6.66, 0.63, 8.38], [6.68, 9.65, 8.62], [4.77, 9.14, 8.25], [4.79, 7.16, 8.71], [6.69, 7.55, 9.07], [4.76, 5.49, 9.7], [4.73, 3.53, 9.64], [6.64, 3.2, 9.79], [4.74, 1.58, 10.14], [6.65, 1.29, 10.28], [6.67, 9.93, 10.46], [4.77, 7.81, 11.01], [6.67, 8.14, 11.32], [6.67, 6.2, 11.66], [4.77, 5.78, 11.64], [4.75, 3.97, 11.67], [6.65, 1.45, 12.14], [6.66, 8.66, 13.0], [4.76, 0.26, 13.24], [6.66, 3.49, 13.33], [4.76, 5.81, 13.58], [4.76, 2.31, 14.37], [6.66, 10.49, 14.91], [6.66, 8.67, 14.94], [4.76, 8.26, 14.96], [4.76, 6.25, 15.29], [6.66, 6.67, 15.61], [4.76, 4.53, 16.11], [4.76, 2.54, 16.21], [6.66, 2.22, 16.38], [4.76, 0.59, 16.72], [6.66, 0.27, 16.88], [6.66, 9.01, 16.98], [4.76, 6.86, 17.48], [6.66, 7.28, 17.8], [6.66, 5.27, 18.13], [4.76, 4.86, 18.15], [4.76, 3.04, 18.18], [6.66, 0.5, 18.72], [6.66, 7.72, 19.52], [4.76, 10.04, 19.76], [6.66, 2.55, 19.85], [4.76, 4.88, 20.09], [4.77, 1.36, 20.98], [6.64, 9.56, 21.42], [6.65, 7.75, 21.46], [4.76, 7.31, 21.44], [4.75, 5.38, 21.77], [6.66, 5.71, 22.09], [4.76, 3.6, 22.66], [4.78, 1.51, 22.84], [6.69, 1.23, 22.95], [4.79, 10.34, 23.42], [6.74, 10.02, 23.43], [6.61, 8.03, 23.41], [4.75, 5.98, 24.07], [6.68, 6.34, 24.37], [6.67, 4.37, 24.84], [4.75, 3.88, 24.5], [4.77, 2.18, 24.75], [6.91, 9.92, 25.23], [6.72, 7.11, 25.93], [5.01, 8.8, 25.88], [6.73, 6.49, 49.15], [7.46, 3.95, 48.28], [2.52, 4.14, 47.21], [5.51, 4.7, 45.34], [1.15, 5.68, 44.36], [1.29, 2.31, 43.37], [6.8, 6.48, 41.58], [7.49, 3.89, 40.59], [2.56, 4.1, 39.6], [5.53, 4.7, 37.81], [1.15, 5.68, 36.82], [1.29, 2.31, 35.83], [6.8, 6.48, 34.04], [7.49, 3.89, 33.05], [2.59, 4.1, 32.05], [5.57, 4.76, 30.1], [1.2, 5.57, 29.12], [1.2, 2.05, 28.15], [1.65, 10.07, 49.15], [2.39, 7.52, 48.28], [5.05, 7.71, 47.21], [0.44, 8.28, 45.34], [3.69, 9.25, 44.36], [3.83, 5.89, 43.37], [1.72, 10.06, 41.58], [2.42, 7.47, 40.59], [5.1, 7.67, 39.6], [0.45, 8.27, 37.81], [3.69, 9.25, 36.82], [3.83, 5.89, 35.83], [1.72, 10.06, 34.04], [2.42, 7.47, 33.05], [5.12, 7.67, 32.11], [0.52, 8.12, 30.36], [3.52, 9.19, 29.41], [3.86, 5.82, 28.14], [4.19, 2.92, 49.15], [4.92, 0.37, 48.28], [-0.02, 0.56, 47.21], [2.98, 1.13, 45.34], [6.22, 2.11, 44.36], [6.37, 9.46, 43.37], [4.26, 2.91, 41.58], [4.95, 0.32, 40.59], [0.02, 0.53, 39.6], [2.99, 1.12, 37.81], [6.22, 2.11, 36.82], [6.37, 9.46, 35.83], [4.26, 2.91, 34.04], [4.95, 0.32, 33.05], [0.04, 0.54, 32.09], [2.9, 1.17, 30.2], [6.2, 2.1, 29.2], [6.28, 9.53, 28.73]], "largest_force_eV_per_A": 0.079}, "notes_on_the_results": {"warnings": ["PbTi₃O₇'s bare levels, and so the dipole, are those of its partly filled plane, and may be far from a real surface's. So may the line-up, where the crystals hardly bond."]}, "run_times": ["structure search with the learned potential PET-MAD and D3 (186 atoms): 371 s on 16 vCPUs (AMD EPYC).", "r²SCAN+rVV10 potentials and edges of a bulk crystal in our DFT code, 2 runs (3 to 22 atoms): 4 to 18 s each on 16 vCPUs (AMD EPYC).", "HSE06 band edges of a bulk crystal in our DFT code (22 atoms): 10 s on 60 vCPUs (AMD EPYC).", "HSE06 band edges of a bulk crystal in our DFT code (3 atoms): 7 s on 16 vCPUs (AMD EPYC).", "r²SCAN+rVV10 relaxation of a slab in our DFT code, 3 runs (54 to 186 atoms): 57 to 851 s each on 16 vCPUs (AMD EPYC, Intel Xeon).", "r²SCAN+rVV10 single point of a slab in our DFT code, 3 runs (54 to 186 atoms): 28 to 335 s each on 16 vCPUs (AMD EPYC)."]}